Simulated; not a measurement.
{"series": "Core-level shifts of C in β-Ga₂O₃", "what_changes": "its site, its partner and the charge", "about": "These values are gathered from the members' own records, and the series may have further members that aren't given here. A pair of members is compared in the methods that have both. The methods disagree on it if two put it in opposite orders, each by more than any stated margin, and it's otherwise too close to tell if one is within that margin. Signs are counted likewise. A percentage is null where the mean size is within the margin. Agreement between methods doesn't show that they're right.", "quantities": [{"quantity": "its C 1s shift, against the line of C_i(+4) in the same crystal, in eV", "methods_and_checks": ["Each is a ΔSCF shift in VASP, with a whole core hole, on r²SCAN's structure in a cell of 170 sites, and is positive for a higher binding energy. A small v is a vacancy. This method missed its lab check: r²SCAN's shifts of hosts' atoms were a mean 56% off those measured for the same bonds at surfaces, at interfaces and in films, mostly too large at charged defects and too small at neutral ones, and its shifts of guests were 89% off. That of Si–H in silicon had the wrong sign, and no metal's line was checked."], "members": [{"member": "Be_Ga–C_O(+1)", "note": "The C has 1 O at 1.28 Å, 1 Be at 1.68 Å and 1 Ga at 2.04 Å. The empty site of O is of kind 2 of 3, which has 3 Ga at 1.84 to 1.94 Å in the perfect crystal. The site of Ga that holds Be is of kind 1 of 2, which has 4 O at 1.84 to 1.87 Å in the perfect crystal. With the hole the lowest empty level lies only 0.16 eV in r²SCAN above the highest filled one, at this k-point. So some charge may have fallen towards that hole, or another final state may lie close by, and this shift is less sure. With the hole in the reference the lowest empty level lies only 0.03 eV in r²SCAN above the highest filled one, at this k-point, and the far atoms feel only part of the charge that they do of a hole in the perfect crystal (50% in r²SCAN). So some charge may have fallen towards that hole, or another final state may lie close by, and this shift is less sure.", "r²SCAN": -6.38, "HSE06": -6.61}, {"member": "Be_Ga–C_O(+3)", "note": "The C has 2 O at 1.30 Å and 1 Ga at 2.07 Å. The empty site of Ga is of kind 2 of 2, which has 6 O at 1.94 to 2.07 Å in the perfect crystal. The empty site of O is of kind 1 of 3, which has 4 Ga at 1.87 to 2.07 Å in the perfect crystal. With the hole in the reference the lowest empty level lies only 0.03 eV in r²SCAN above the highest filled one, at this k-point, and the far atoms feel only part of the charge that they do of a hole in the perfect crystal (50% in r²SCAN). So some charge may have fallen towards that hole, or another final state may lie close by, and this shift is less sure.", "r²SCAN": -3.0, "HSE06": -3.19}, {"member": "C_O(+4)", "note": "The C has 3 O at 1.28 to 1.30 Å. The empty site of O is of kind 2 of 3, which has 3 Ga at 1.84 to 1.94 Å in the perfect crystal. With the hole in the reference the lowest empty level lies only 0.03 eV in r²SCAN above the highest filled one, at this k-point, and the far atoms feel only part of the charge that they do of a hole in the perfect crystal (50% in r²SCAN). So some charge may have fallen towards that hole, or another final state may lie close by, and this shift is less sure.", "r²SCAN": -0.19, "HSE06": -0.37}, {"member": "C_O(-2)", "note": "The C has 4 Ga at 1.86 to 1.95 Å. The site of O that holds C is of kind 1 of 3, which has 4 Ga at 1.87 to 2.07 Å in the perfect crystal. With the hole in the reference the lowest empty level lies only 0.03 eV in r²SCAN above the highest filled one, at this k-point, and the far atoms feel only part of the charge that they do of a hole in the perfect crystal (50% in r²SCAN). So some charge may have fallen towards that hole, or another final state may lie close by, and this shift is less sure.", "r²SCAN": -12.04, "HSE06": -12.59}, {"member": "C_O(0)", "note": "The C has 1 O at 1.62 Å and 3 Ga at 1.94 to 1.97 Å. The site of O that holds C is of kind 2 of 3, which has 3 Ga at 1.84 to 1.94 Å in the perfect crystal. With the hole in the reference the lowest empty level lies only 0.03 eV in r²SCAN above the highest filled one, at this k-point, and the far atoms feel only part of the charge that they do of a hole in the perfect crystal (50% in r²SCAN). So some charge may have fallen towards that hole, or another final state may lie close by, and this shift is less sure.", "r²SCAN": -8.29, "HSE06": -8.72}, {"member": "C_O–C_O(+2), its first C", "note": "The C has 1 C at 1.25 Å and 1 Ga at 2.01 Å. The empty site of O is of kind 3 of 3, which has 3 Ga at 1.84 to 1.94 Å in the perfect crystal. The site of O that holds C is of kind 3 of 3, which has 3 Ga at 1.84 to 1.94 Å in the perfect crystal. With the hole in the reference the lowest empty level lies only 0.03 eV in r²SCAN above the highest filled one, at this k-point, and the far atoms feel only part of the charge that they do of a hole in the perfect crystal (50% in r²SCAN). So some charge may have fallen towards that hole, or another final state may lie close by, and this shift is less sure.", "r²SCAN": -6.94, "HSE06": -7.22}, {"member": "C_O–C_O(+2), its second C", "note": "The C has 1 C at 1.25 Å and 3 Ga at 2.01 to 2.31 Å. The empty site of O is of kind 3 of 3, which has 3 Ga at 1.84 to 1.94 Å in the perfect crystal. The site of O that holds C is of kind 3 of 3, which has 3 Ga at 1.84 to 1.94 Å in the perfect crystal. With the hole in the reference the lowest empty level lies only 0.03 eV in r²SCAN above the highest filled one, at this k-point, and the far atoms feel only part of the charge that they do of a hole in the perfect crystal (50% in r²SCAN). So some charge may have fallen towards that hole, or another final state may lie close by, and this shift is less sure.", "r²SCAN": -7.55, "HSE06": -7.93}, {"member": "C_O–C_O(-2)", "note": "The C has 1 C at 1.58 Å and 3 Ga at 1.91 to 1.96 Å. The site of O that holds C is of kind 2 of 3, which has 3 Ga at 1.84 to 1.94 Å in the perfect crystal. The site of O that holds C is of kind 2 of 3, which has 3 Ga at 1.84 to 1.94 Å in the perfect crystal. With the hole in the reference the lowest empty level lies only 0.03 eV in r²SCAN above the highest filled one, at this k-point, and the far atoms feel only part of the charge that they do of a hole in the perfect crystal (50% in r²SCAN). So some charge may have fallen towards that hole, or another final state may lie close by, and this shift is less sure.", "r²SCAN": -10.53, "HSE06": -11.06}, {"member": "C_O–Cl_O(+1)", "note": "The C has 1 O at 1.61 Å and 3 Ga at 1.94 to 1.95 Å. The site of O that holds Cl is of kind 3 of 3, which has 3 Ga at 1.84 to 1.94 Å in the perfect crystal. The site of O that holds C is of kind 2 of 3, which has 3 Ga at 1.84 to 1.94 Å in the perfect crystal. With the hole in the reference the lowest empty level lies only 0.03 eV in r²SCAN above the highest filled one, at this k-point, and the far atoms feel only part of the charge that they do of a hole in the perfect crystal (50% in r²SCAN). So some charge may have fallen towards that hole, or another final state may lie close by, and this shift is less sure.", "r²SCAN": -7.8, "HSE06": -8.23}, {"member": "C_O–Cl_O(-1)", "note": "The C has 4 Ga at 1.88 to 1.95 Å. The site of O that holds C is of kind 1 of 3, which has 4 Ga at 1.87 to 2.07 Å in the perfect crystal. The site of O that holds Cl is of kind 3 of 3, which has 3 Ga at 1.84 to 1.94 Å in the perfect crystal. With the hole in the reference the lowest empty level lies only 0.03 eV in r²SCAN above the highest filled one, at this k-point, and the far atoms feel only part of the charge that they do of a hole in the perfect crystal (50% in r²SCAN). So some charge may have fallen towards that hole, or another final state may lie close by, and this shift is less sure.", "r²SCAN": -11.36, "HSE06": -11.89}, {"member": "C_O–F_O(+1)", "note": "The C has 1 O at 1.62 Å and 3 Ga at 1.93 to 1.95 Å. The site of O that holds C is of kind 2 of 3, which has 3 Ga at 1.84 to 1.94 Å in the perfect crystal. The site of O that holds F is of kind 3 of 3, which has 3 Ga at 1.84 to 1.94 Å in the perfect crystal. With the hole in the reference the lowest empty level lies only 0.03 eV in r²SCAN above the highest filled one, at this k-point, and the far atoms feel only part of the charge that they do of a hole in the perfect crystal (50% in r²SCAN). So some charge may have fallen towards that hole, or another final state may lie close by, and this shift is less sure.", "r²SCAN": -7.81, "HSE06": -8.24}, {"member": "C_O–F_O(-1)", "note": "The C has 4 Ga at 1.89 to 1.94 Å. The site of O that holds C is of kind 1 of 3, which has 4 Ga at 1.87 to 2.07 Å in the perfect crystal. The site of O that holds F is of kind 3 of 3, which has 3 Ga at 1.84 to 1.94 Å in the perfect crystal. With the hole in the reference the lowest empty level lies only 0.03 eV in r²SCAN above the highest filled one, at this k-point, and the far atoms feel only part of the charge that they do of a hole in the perfect crystal (50% in r²SCAN). So some charge may have fallen towards that hole, or another final state may lie close by, and this shift is less sure.", "r²SCAN": -11.28, "HSE06": -11.81}, {"member": "C_O–Ga_i(+1)", "note": "The C has 4 Ga at 1.82 to 1.94 Å. The empty site of Ga is of kind 1 of 2, which has 4 O at 1.84 to 1.87 Å in the perfect crystal. The site of O that holds C is of kind 3 of 3, which has 3 Ga at 1.84 to 1.94 Å in the perfect crystal. With the hole in the reference the lowest empty level lies only 0.03 eV in r²SCAN above the highest filled one, at this k-point, and the far atoms feel only part of the charge that they do of a hole in the perfect crystal (50% in r²SCAN). So some charge may have fallen towards that hole, or another final state may lie close by, and this shift is less sure.", "r²SCAN": -10.12, "HSE06": -10.63}, {"member": "C_O–Ga_i(+3)", "note": "The C has 1 O at 1.56 Å and 3 Ga at 1.91 to 2.01 Å. The empty site of Ga is of kind 1 of 2, which has 4 O at 1.84 to 1.87 Å in the perfect crystal. The site of O that holds C is of kind 2 of 3, which has 3 Ga at 1.84 to 1.94 Å in the perfect crystal. With the hole in the reference the lowest empty level lies only 0.03 eV in r²SCAN above the highest filled one, at this k-point, and the far atoms feel only part of the charge that they do of a hole in the perfect crystal (50% in r²SCAN). So some charge may have fallen towards that hole, or another final state may lie close by, and this shift is less sure.", "r²SCAN": -7.29, "HSE06": -7.74}, {"member": "C_O–Ge_Ga(+1)", "note": "The C has 1 O at 1.58 Å, 1 Ge at 1.91 Å and 2 Ga at 1.96 to 2.00 Å. The site of O that holds C is of kind 2 of 3, which has 3 Ga at 1.84 to 1.94 Å in the perfect crystal. The site of Ga that holds Ge is of kind 1 of 2, which has 4 O at 1.84 to 1.87 Å in the perfect crystal. With the hole in the reference the lowest empty level lies only 0.03 eV in r²SCAN above the highest filled one, at this k-point, and the far atoms feel only part of the charge that they do of a hole in the perfect crystal (50% in r²SCAN). So some charge may have fallen towards that hole, or another final state may lie close by, and this shift is less sure.", "r²SCAN": -7.29, "HSE06": -7.71}, {"member": "C_O–Ge_Ga(-1)", "note": "The C has 1 Ge at 1.82 Å and 3 Ga at 1.95 to 1.98 Å. The site of O that holds C is of kind 1 of 3, which has 4 Ga at 1.87 to 2.07 Å in the perfect crystal. The site of Ga that holds Ge is of kind 1 of 2, which has 4 O at 1.84 to 1.87 Å in the perfect crystal. With the hole in the reference the lowest empty level lies only 0.03 eV in r²SCAN above the highest filled one, at this k-point, and the far atoms feel only part of the charge that they do of a hole in the perfect crystal (50% in r²SCAN). So some charge may have fallen towards that hole, or another final state may lie close by, and this shift is less sure.", "r²SCAN": -11.12, "HSE06": -11.64}, {"member": "C_O–H_i(+1)", "note": "The C has 1 O at 1.61 Å and 3 Ga at 1.93 to 1.98 Å. The site of O that holds C is of kind 2 of 3, which has 3 Ga at 1.84 to 1.94 Å in the perfect crystal. With the hole in the reference the lowest empty level lies only 0.03 eV in r²SCAN above the highest filled one, at this k-point, and the far atoms feel only part of the charge that they do of a hole in the perfect crystal (50% in r²SCAN). So some charge may have fallen towards that hole, or another final state may lie close by, and this shift is less sure.", "r²SCAN": -7.88, "HSE06": -8.32}, {"member": "C_O–H_i(+3)", "note": "The C has 1 H at 1.09 Å, 2 O at 1.46 Å and 1 Ga at 2.00 Å. The empty site of O is of kind 3 of 3, which has 3 Ga at 1.84 to 1.94 Å in the perfect crystal. With the hole in the reference the lowest empty level lies only 0.03 eV in r²SCAN above the highest filled one, at this k-point, and the far atoms feel only part of the charge that they do of a hole in the perfect crystal (50% in r²SCAN). So some charge may have fallen towards that hole, or another final state may lie close by, and this shift is less sure.", "r²SCAN": -4.24, "HSE06": -4.69}, {"member": "C_O–H_i(-1)", "note": "The C has 1 H at 1.08 Å and 3 Ga at 1.88 to 1.95 Å. The site of O that holds C is of kind 3 of 3, which has 3 Ga at 1.84 to 1.94 Å in the perfect crystal. With the hole in the reference the lowest empty level lies only 0.03 eV in r²SCAN above the highest filled one, at this k-point, and the far atoms feel only part of the charge that they do of a hole in the perfect crystal (50% in r²SCAN). So some charge may have fallen towards that hole, or another final state may lie close by, and this shift is less sure.", "r²SCAN": -10.89, "HSE06": -11.44}, {"member": "C_O–Hf_Ga(-1)", "note": "The C has 3 Ga at 1.86 to 1.97 Å and 1 Hf at 2.10 Å. The site of Ga that holds Hf is of kind 2 of 2, which has 6 O at 1.94 to 2.08 Å in the perfect crystal. The site of O that holds C is of kind 1 of 3, which has 4 Ga at 1.87 to 2.08 Å in the perfect crystal. With the hole in the reference the lowest empty level lies only 0.03 eV in r²SCAN above the highest filled one, at this k-point, and the far atoms feel only part of the charge that they do of a hole in the perfect crystal (50% in r²SCAN). So some charge may have fallen towards that hole, or another final state may lie close by, and this shift is less sure.", "r²SCAN": -11.76, "HSE06": -12.28}, {"member": "C_O–Li_Ga(+2)", "note": "The C has 2 O at 1.29 to 1.30 Å, 1 Ga at 2.12 Å and 1 Li at 2.39 Å. The empty site of O is of kind 3 of 3, which has 3 Ga at 1.84 to 1.94 Å in the perfect crystal. The empty site of O is of kind 1 of 3, which has 4 Ga at 1.87 to 2.07 Å in the perfect crystal. The site of Ga that holds Li is of kind 2 of 2, which has 6 O at 1.94 to 2.08 Å in the perfect crystal. With the hole in the reference the lowest empty level lies only 0.03 eV in r²SCAN above the highest filled one, at this k-point, and the far atoms feel only part of the charge that they do of a hole in the perfect crystal (50% in r²SCAN). So some charge may have fallen towards that hole, or another final state may lie close by, and this shift is less sure.", "r²SCAN": -3.12, "HSE06": -3.3}, {"member": "C_O–Li_i(+1)", "note": "The C has 1 O at 1.60 Å and 3 Ga at 1.93 to 1.98 Å. The site of O that holds C is of kind 2 of 3, which has 3 Ga at 1.84 to 1.94 Å in the perfect crystal. With the hole in the reference the lowest empty level lies only 0.03 eV in r²SCAN above the highest filled one, at this k-point, and the far atoms feel only part of the charge that they do of a hole in the perfect crystal (50% in r²SCAN). So some charge may have fallen towards that hole, or another final state may lie close by, and this shift is less sure.", "r²SCAN": -7.86, "HSE06": -8.3}, {"member": "C_O–Li_i(-1)", "note": "The C has 4 Ga at 1.89 to 1.98 Å and 1 Li at 2.21 Å. The site of O that holds C is of kind 1 of 3, which has 4 Ga at 1.87 to 2.07 Å in the perfect crystal. With the hole in the reference the lowest empty level lies only 0.03 eV in r²SCAN above the highest filled one, at this k-point, and the far atoms feel only part of the charge that they do of a hole in the perfect crystal (50% in r²SCAN). So some charge may have fallen towards that hole, or another final state may lie close by, and this shift is less sure.", "r²SCAN": -11.37, "HSE06": -11.88}, {"member": "C_O–N_O(+1)", "note": "The C has 1 N at 1.30 Å and 2 Ga at 1.96 to 2.06 Å. The site of O that holds C is of kind 3 of 3, which has 3 Ga at 1.84 to 1.94 Å in the perfect crystal. The site of O that holds N is of kind 3 of 3, which has 3 Ga at 1.84 to 1.94 Å in the perfect crystal. With the hole in the reference the lowest empty level lies only 0.03 eV in r²SCAN above the highest filled one, at this k-point, and the far atoms feel only part of the charge that they do of a hole in the perfect crystal (50% in r²SCAN). So some charge may have fallen towards that hole, or another final state may lie close by, and this shift is less sure.", "r²SCAN": -7.41, "HSE06": -7.83}, {"member": "C_O–N_O(+3)", "note": "The C has 1 N at 1.29 Å, 1 O at 1.38 Å and 1 Ga at 2.05 Å. The empty site of O is of kind 3 of 3, which has 3 Ga at 1.84 to 1.94 Å in the perfect crystal. The site of O that holds N is of kind 3 of 3, which has 3 Ga at 1.84 to 1.94 Å in the perfect crystal. With the hole in the reference the lowest empty level lies only 0.03 eV in r²SCAN above the highest filled one, at this k-point, and the far atoms feel only part of the charge that they do of a hole in the perfect crystal (50% in r²SCAN). So some charge may have fallen towards that hole, or another final state may lie close by, and this shift is less sure.", "r²SCAN": -4.09, "HSE06": -4.35}, {"member": "C_O–N_O(-1)", "note": "The C has 1 N at 1.56 Å and 3 Ga at 1.93 to 1.97 Å. The site of O that holds C is of kind 2 of 3, which has 3 Ga at 1.84 to 1.94 Å in the perfect crystal. The site of O that holds N is of kind 2 of 3, which has 3 Ga at 1.84 to 1.94 Å in the perfect crystal. With the hole in the reference the lowest empty level lies only 0.03 eV in r²SCAN above the highest filled one, at this k-point, and the far atoms feel only part of the charge that they do of a hole in the perfect crystal (50% in r²SCAN). So some charge may have fallen towards that hole, or another final state may lie close by, and this shift is less sure.", "r²SCAN": -9.44, "HSE06": -9.94}, {"member": "C_O–S_O(0)", "note": "The C has 1 S at 1.78 Å and 3 Ga at 1.93 to 1.98 Å. The site of O that holds C is of kind 2 of 3, which has 3 Ga at 1.84 to 1.94 Å in the perfect crystal. The site of O that holds S is of kind 2 of 3, which has 3 Ga at 1.84 to 1.94 Å in the perfect crystal. With the hole in the reference the lowest empty level lies only 0.03 eV in r²SCAN above the highest filled one, at this k-point, and the far atoms feel only part of the charge that they do of a hole in the perfect crystal (50% in r²SCAN). So some charge may have fallen towards that hole, or another final state may lie close by, and this shift is less sure.", "r²SCAN": -8.96, "HSE06": -9.44}, {"member": "C_O–Si_Ga(-1)", "note": "The C has 1 Si at 1.76 Å and 3 Ga at 1.95 to 2.00 Å. The site of O that holds C is of kind 1 of 3, which has 4 Ga at 1.87 to 2.07 Å in the perfect crystal. The site of Ga that holds Si is of kind 1 of 2, which has 4 O at 1.84 to 1.87 Å in the perfect crystal. With the hole in the reference the lowest empty level lies only 0.03 eV in r²SCAN above the highest filled one, at this k-point, and the far atoms feel only part of the charge that they do of a hole in the perfect crystal (50% in r²SCAN). So some charge may have fallen towards that hole, or another final state may lie close by, and this shift is less sure.", "r²SCAN": -11.59, "HSE06": -12.09}, {"member": "C_O–Sn_Ga(+1)", "note": "The C has 1 O at 1.58 Å, 2 Ga at 1.94 Å and 1 Sn at 2.09 Å. The site of O that holds C is of kind 2 of 3, which has 3 Ga at 1.84 to 1.94 Å in the perfect crystal. The site of Ga that holds Sn is of kind 2 of 2, which has 6 O at 1.94 to 2.07 Å in the perfect crystal. With the hole in the reference the lowest empty level lies only 0.03 eV in r²SCAN above the highest filled one, at this k-point, and the far atoms feel only part of the charge that they do of a hole in the perfect crystal (50% in r²SCAN). So some charge may have fallen towards that hole, or another final state may lie close by, and this shift is less sure.", "r²SCAN": -7.65, "HSE06": -8.06}, {"member": "C_O–Sn_Ga(-1)", "note": "The C has 3 Ga at 1.88 to 1.97 Å and 1 Sn at 2.06 Å. The site of O that holds C is of kind 1 of 3, which has 4 Ga at 1.87 to 2.07 Å in the perfect crystal. The site of Ga that holds Sn is of kind 2 of 2, which has 6 O at 1.94 to 2.07 Å in the perfect crystal. With the hole in the reference the lowest empty level lies only 0.03 eV in r²SCAN above the highest filled one, at this k-point, and the far atoms feel only part of the charge that they do of a hole in the perfect crystal (50% in r²SCAN). So some charge may have fallen towards that hole, or another final state may lie close by, and this shift is less sure.", "r²SCAN": -11.23, "HSE06": -11.72}, {"member": "C_O–Ti_Ga(+1)", "note": "The C has 1 O at 1.56 Å, 2 Ga at 1.96 to 1.97 Å and 1 Ti at 2.04 Å. The site of O that holds C is of kind 2 of 3, which has 3 Ga at 1.84 to 1.94 Å in the perfect crystal. The site of Ga that holds Ti is of kind 2 of 2, which has 6 O at 1.94 to 2.07 Å in the perfect crystal. With the hole in the reference the lowest empty level lies only 0.03 eV in r²SCAN above the highest filled one, at this k-point, and the far atoms feel only part of the charge that they do of a hole in the perfect crystal (50% in r²SCAN). So some charge may have fallen towards that hole, or another final state may lie close by, and this shift is less sure.", "r²SCAN": -8.03, "HSE06": -8.44}, {"member": "C_O–Ti_Ga(-1)", "note": "The C has 3 Ga at 1.88 to 2.00 Å and 1 Ti at 1.93 Å. The site of O that holds C is of kind 1 of 3, which has 4 Ga at 1.87 to 2.07 Å in the perfect crystal. The site of Ga that holds Ti is of kind 2 of 2, which has 6 O at 1.94 to 2.07 Å in the perfect crystal. With the hole in the reference the lowest empty level lies only 0.03 eV in r²SCAN above the highest filled one, at this k-point, and the far atoms feel only part of the charge that they do of a hole in the perfect crystal (50% in r²SCAN). So some charge may have fallen towards that hole, or another final state may lie close by, and this shift is less sure.", "r²SCAN": -11.42, "HSE06": -11.91}, {"member": "C_O–Zn_Ga(+3)", "note": "The C has 3 O at 1.28 to 1.31 Å. The empty site of O is of kind 2 of 3, which has 3 Ga at 1.84 to 1.94 Å in the perfect crystal. The site of Ga that holds Zn is of kind 1 of 2, which has 4 O at 1.84 to 1.87 Å in the perfect crystal. With the hole in the reference the lowest empty level lies only 0.03 eV in r²SCAN above the highest filled one, at this k-point, and the far atoms feel only part of the charge that they do of a hole in the perfect crystal (50% in r²SCAN). So some charge may have fallen towards that hole, or another final state may lie close by, and this shift is less sure.", "r²SCAN": -0.64, "HSE06": -0.82}, {"member": "C_O–Zr_Ga(-1)", "note": "The C has 3 Ga at 1.86 to 1.98 Å and 1 Zr at 2.10 Å. The site of Ga that holds Zr is of kind 2 of 2, which has 6 O at 1.94 to 2.08 Å in the perfect crystal. The site of O that holds C is of kind 1 of 3, which has 4 Ga at 1.87 to 2.08 Å in the perfect crystal. With the hole in the reference the lowest empty level lies only 0.03 eV in r²SCAN above the highest filled one, at this k-point, and the far atoms feel only part of the charge that they do of a hole in the perfect crystal (50% in r²SCAN). So some charge may have fallen towards that hole, or another final state may lie close by, and this shift is less sure.", "r²SCAN": -11.72, "HSE06": -12.24}, {"member": "C_O–v_O(+2)", "note": "The C has 1 O at 1.57 Å and 3 Ga at 1.94 to 2.00 Å. The empty site of O is of kind 1 of 3, which has 4 Ga at 1.87 to 2.08 Å in the perfect crystal. The site of O that holds C is of kind 2 of 3, which has 3 Ga at 1.84 to 1.94 Å in the perfect crystal. With the hole in the reference the lowest empty level lies only 0.03 eV in r²SCAN above the highest filled one, at this k-point, and the far atoms feel only part of the charge that they do of a hole in the perfect crystal (50% in r²SCAN). So some charge may have fallen towards that hole, or another final state may lie close by, and this shift is less sure.", "r²SCAN": -7.32, "HSE06": -7.76}, {"member": "C_O–v_O(-2)", "note": "The C has 4 Ga at 1.87 to 1.96 Å. The empty site of O is of kind 2 of 3, which has 3 Ga at 1.84 to 1.94 Å in the perfect crystal. The site of O that holds C is of kind 1 of 3, which has 4 Ga at 1.87 to 2.07 Å in the perfect crystal. With the hole in the reference the lowest empty level lies only 0.03 eV in r²SCAN above the highest filled one, at this k-point, and the far atoms feel only part of the charge that they do of a hole in the perfect crystal (50% in r²SCAN). So some charge may have fallen towards that hole, or another final state may lie close by, and this shift is less sure.", "r²SCAN": -11.65, "HSE06": -12.19}, {"member": "C_O–v_O(0)", "note": "The C has 4 Ga at 1.92 to 1.96 Å. The empty site of Ga is of kind 1 of 2, which has 4 O at 1.84 to 1.87 Å in the perfect crystal. The empty site of O is of kind 3 of 3, which has 3 Ga at 1.84 to 1.94 Å in the perfect crystal. The site of O that holds C is of kind 1 of 3, which has 4 Ga at 1.87 to 2.07 Å in the perfect crystal. With the hole in the reference the lowest empty level lies only 0.03 eV in r²SCAN above the highest filled one, at this k-point, and the far atoms feel only part of the charge that they do of a hole in the perfect crystal (50% in r²SCAN). So some charge may have fallen towards that hole, or another final state may lie close by, and this shift is less sure.", "r²SCAN": -10.56, "HSE06": -11.08}, {"member": "C_i(+2)", "note": "The C has 2 O at 1.27 to 1.31 Å and 1 Ga at 1.96 Å. With the hole the lowest empty level lies only 0.07 eV in r²SCAN above the highest filled one, at this k-point. So some charge may have fallen towards that hole, or another final state may lie close by, and this shift is less sure. With the hole in the reference the lowest empty level lies only 0.03 eV in r²SCAN above the highest filled one, at this k-point, and the far atoms feel only part of the charge that they do of a hole in the perfect crystal (50% in r²SCAN). So some charge may have fallen towards that hole, or another final state may lie close by, and this shift is less sure.", "r²SCAN": -3.33, "HSE06": -3.44}, {"member": "C_i(0)", "note": "The C has 1 O at 1.26 Å and 2 Ga at 1.94 to 1.97 Å. The site of O that holds C and O is of kind 3 of 3, which has 3 Ga at 1.84 to 1.94 Å in the perfect crystal. With the hole in the reference the lowest empty level lies only 0.03 eV in r²SCAN above the highest filled one, at this k-point, and the far atoms feel only part of the charge that they do of a hole in the perfect crystal (50% in r²SCAN). So some charge may have fallen towards that hole, or another final state may lie close by, and this shift is less sure.", "r²SCAN": -6.86, "HSE06": -7.09}], "agreement": {"margin": 0.1, "HSE06 against r²SCAN": {"on_each_member's_sign": {"agree": 39, "disagree": 0}, "on_each_pair's_order": {"agree": 714, "disagree": 0, "too_close_to_tell": 27}, "mean_difference": -0.415, "mean_absolute_difference_as_percent_of_the_mean_size": 5.1, "mean_absolute_difference_in_changes_between_members_as_percent_of_their_mean_size": 3.9}}}]}